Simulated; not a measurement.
{"material": "Pm-3m MgAg(110) on Pnma YScO₃(001)", "family": "metals on semiconductors and insulators", "design": {"substrate": "YScO3", "film": "MgAg", "fit": 1}, "method": "One abrupt interface between two stoichiometric slabs in vacuum, at 0 K, with the film strained to the substrate. Each crystal was relaxed beforehand in r²SCAN+rVV10 in VASP. The learned potential PET-MAD ranked its faces and endings, and with D3 chose the arrangement, and but for a ferromagnet set the film's thinning and inner displacements and each slab's far face, which DFT holds as they are. r²SCAN+rVV10 in our DFT code (PAW, 480 eV, dipole correction) relaxed up to 6 Å on each side of the interface, and the same atoms of each slab alone, for up to three pairs of endings. The values are those of the pair with the highest work of separation less what its two cuts cost in the potential. Band edges are those of the unstrained bulk crystals in HSE06, plus any spin–orbit shift from r²SCAN in VASP, lined up by the atoms' potentials in each slab's middle, and followed to the interface along any field there.", "check_against_measurements": {"summary": "The barriers were compared with published measurements on 249 pairs, whatever face was measured and with a pair's two barriers related by its measured gap, and were 0.45 eV off for electrons and 0.53 for holes (root mean square), with the largest misses on wide gaps. Their differences between two substrates under one metal beat predicting none, though for electrons only narrowly without the gaps of over 5 eV, but those between two metals on one substrate didn't: they were 0.44 eV off against 0.38, though 70% of those measured at 0.2 eV or more had the right sign. The works were compared with those of 62 pairs, mostly from liquid drops on ceramics or glass and then raised by 28% (the median by which the solid metals' calculated surface energies exceed their liquids' measured surface tensions), and were 0.76 J/m² too high on average, most of all on nitrides, SiC and diamond, and their differences were worse than predicting none (1.04 against 0.54 J/m²). The dipole is unchecked. Where two metals' barriers were calculated to differ by 0.65 eV or more, the measured difference was typically a third of that, so a ranking of metals is the calculation's, and may not hold in real contacts. The 25 electron barriers that were calculated at 0.6 eV or less, with 1.5 eV or more for holes, were 0.5 eV too low on average. About a fifth of the library was added after this comparison: most of its magnets, ordered alloys and semimetals, every crystal of over 24 atoms, and those with Pr, Nd or a noble gas. Eleven electron barriers with those metals, seven of them Cr's, were then 0.77 eV off, or 0.43 without Cr on BN, which was 2.2 eV too low. Three more were stopped unfinished.", "properties": {"electron barrier": {"bar": "missed, with an error in a change of substrate of 0.63 eV, against a bar of 0.40 and 1.31 for predicting no change", "least_change_taken_as_resolved": "0.65 eV"}, "hole barrier": {"bar": "missed, with an error in a change of substrate of 0.80 eV, against a bar of 0.40 and 1.71 for predicting no change", "least_change_taken_as_resolved": "0.8 eV"}}, "failed": {"a barrier's change between two metals on one substrate": "an error of 0.44 eV, against a bar of 0.40 and 0.38 for predicting no change", "work of separation": "an error in a change of 1.04 J/m², against a bar of 0.45 and 0.54 for predicting no change"}}, "known_limit": "Against measurements of liquid metals on crystals with a gap, this method's works of separation did worse than predicting no change. They are those of ideal, clean faces, and can be many times the measured ones, above all on diamond, SiC and nitrides.", "warnings": ["Nothing tests whether the two crystals would react, or whether this interface could be grown. Other faces, endings or oxygen contents can give very different values."], "substrate": {"formula": "YScO3", "space_group": "Pnma", "lattice_lengths_A": [5.715, 7.888, 5.417], "face": "(001)", "cells_in_the_ending": 1, "outer_planes_before_relaxing": "O₂, O at 0.3 Å, Y₂Sc₂ at 1.0 Å, O at 1.7 Å", "hse06_gap_eV": 6.3, "spin_orbit_coupling_included": true, "bare_ionisation_energy_eV": 6.72, "bare_electron_affinity_eV": 0.42}, "film": {"formula": "MgAg", "space_group": "Pm-3m", "lattice_lengths_A": [3.286, 3.286, 3.286], "face": "(110)", "cells_in_the_ending": 1, "outer_planes_before_relaxing": "MgAg, MgAg at 2.3 Å", "bare_work_function_eV": 4.18}, "fit": "3 cells of MgAg(110) on 1 of YScO₃(001), with [1-11] along [100], in 45.1 Å² and 100 atoms; the film is strained by +0.4% and −2.0% in the plane and +0.8% along its normal", "values": {"electron_barrier_eV": 2.5, "hole_barrier_eV": 3.81, "work_of_separation_J_per_m2": 1.56, "shortest_distance_across_A": 1.97, "interface_dipole_eV": 1.27}, "standard_errors": {}, "definitions": {"electron_barrier_eV": "The substrate's conduction edge less the Fermi level.", "hole_barrier_eV": "The Fermi level less the substrate's valence edge.", "work_of_separation_J_per_m2": "The energy to part the interface into two relaxed slabs, with the film still strained.", "shortest_distance_across_A": "The shortest distance between an atom of the substrate and one of the film.", "interface_dipole_eV": "How far joining raises the film's levels against the substrate's, from where a common vacuum level puts them."}, "search": ["the learned potential PET-MAD, with D3's dispersion, relaxed 32 placings, and has a work of separation of 1.80 J/m² for this one", "YScO₃ ends, before relaxing and in one cell of its face, in O₂, O at 0.3 Å, Y₂Sc₂ at 1.0 Å, O at 1.7 Å", "MgAg ends, before relaxing and in one cell of its face, in MgAg, MgAg at 2.3 Å"], "other_endings": [], "bonding": "shortest distance across 1.97 Å (Mg–O, the film's atom first); contacts within 1.17 times their covalent radii and 0.7 Å of both atoms' shortest: Mg–O 6.7 per nm² at 1.97–2.02 Å, Ag–Sc 4.4 per nm² at 3.09–3.40 Å, Ag–Y 4.4 per nm² at 3.17–3.40 Å", "structure": {"cell_A": [[5.715, 0.0, 0.0], [0.0, 7.888, 0.0], [0.0, 0.0, 43.2]], "symbols": "O O O Y Sc Sc Y O O O O O O Y Sc Sc Y O O O O O O Y Sc Sc Y O O O O O O Y Sc Sc Y O O O O O O Y Sc Sc Y O O O O O O Y Sc Sc Y O O O O O O Y Sc Sc Y O O O Mg Ag Mg Ag Mg Ag Mg Ag Mg Ag Mg Ag Mg Ag Mg Ag Mg Ag Mg Ag Mg Ag Mg Ag Mg Ag Mg Ag Mg Ag", "substrate_atoms": 70, "positions_from_the_learned_potential_A": [[2.09, 3.76, 6.98], [2.09, 0.18, 6.98], [0.33, 5.92, 7.25], [3.08, 1.97, 7.72], [0.22, 7.85, 7.77], [0.22, 3.98, 7.76], [2.61, 5.92, 7.75], [5.35, 1.97, 8.01], [4.06, 4.49, 8.83], [4.07, 7.34, 8.84], [1.08, 4.36, 9.52], [1.09, 7.46, 9.52], [2.53, 1.97, 9.79], [5.36, 5.91, 10.3], [2.9, 7.87, 10.47], [2.9, 3.96, 10.47], [0.38, 1.97, 10.58], [3.2, 5.92, 11.17], [4.61, 3.38, 11.51], [4.61, 0.57, 11.51], [1.76, 3.41, 12.14], [1.76, 0.53, 12.14], [0.33, 5.92, 12.46], [3.22, 1.97, 13.06], [0.0, 0.0, 13.17], [0.0, 3.94, 13.17], [2.49, 5.92, 13.27], [5.39, 1.97, 13.87], [3.96, 4.48, 14.19], [3.96, 7.36, 14.19], [1.1, 4.48, 14.85], [1.1, 7.36, 14.85], [2.53, 1.97, 15.17], [5.35, 5.92, 15.77], [2.86, 0.0, 15.88], [2.86, 3.94, 15.88], [0.36, 1.97, 15.98], [3.18, 5.92, 16.58], [4.61, 3.41, 16.9], [4.61, 0.53, 16.9], [1.76, 3.41, 17.56], [1.76, 0.53, 17.56], [0.33, 5.92, 17.88], [3.22, 1.97, 18.48], [0.0, 0.0, 18.58], [0.0, 3.94, 18.58], [2.49, 5.92, 18.69], [5.39, 1.97, 19.29], [3.96, 4.48, 19.61], [3.96, 7.36, 19.61], [1.09, 4.47, 20.28], [1.1, 7.36, 20.27], [2.52, 1.97, 20.61], [5.35, 5.93, 21.15], [2.85, 0.02, 21.26], [2.83, 3.92, 21.29], [0.34, 1.99, 21.4], [3.19, 5.91, 21.91], [4.55, 3.39, 22.35], [4.63, 0.5, 22.29], [1.65, 3.38, 22.96], [1.76, 0.46, 23.01], [0.32, 5.9, 23.34], [3.17, 1.97, 23.97], [5.66, 7.88, 23.96], [5.58, 3.96, 24.0], [2.55, 6.0, 23.96], [5.41, 1.97, 24.65], [3.64, 4.28, 24.84], [3.86, 7.52, 24.82], [2.36, 4.49, 36.22], [5.22, 4.49, 35.98], [4.27, 3.17, 33.75], [3.32, 5.8, 33.84], [2.37, 4.49, 31.47], [5.22, 4.49, 31.47], [4.35, 3.2, 29.11], [3.34, 5.78, 28.96], [2.79, 4.26, 26.63], [0.04, 4.68, 26.93], [4.27, 7.12, 36.22], [1.41, 7.12, 35.98], [0.46, 5.8, 33.75], [5.22, 0.54, 33.84], [4.27, 7.11, 31.47], [1.41, 7.11, 31.47], [0.48, 5.85, 29.27], [5.18, 0.57, 29.01], [4.28, 7.1, 26.7], [1.4, 7.13, 26.87], [0.46, 1.86, 36.22], [3.32, 1.86, 35.98], [2.37, 0.54, 33.75], [1.41, 3.17, 33.84], [0.46, 1.86, 31.47], [3.32, 1.86, 31.47], [2.3, 0.47, 29.3], [1.46, 3.19, 29.1], [0.32, 1.92, 26.55], [3.06, 1.66, 27.14]], "relaxed_positions_A": [[2.09, 3.76, 6.98], [2.09, 0.18, 6.98], [0.33, 5.92, 7.25], [3.08, 1.97, 7.72], [0.22, 7.85, 7.77], [0.22, 3.98, 7.76], [2.61, 5.92, 7.75], [5.35, 1.97, 8.01], [4.06, 4.49, 8.83], [4.07, 7.34, 8.84], [1.08, 4.36, 9.52], [1.09, 7.46, 9.52], [2.53, 1.97, 9.79], [5.36, 5.91, 10.3], [2.9, 7.87, 10.47], [2.9, 3.96, 10.47], [0.38, 1.97, 10.58], [3.2, 5.92, 11.17], [4.61, 3.38, 11.51], [4.61, 0.57, 11.51], [1.76, 3.41, 12.14], [1.76, 0.53, 12.14], [0.33, 5.92, 12.46], [3.22, 1.97, 13.06], [0.0, 0.0, 13.17], [0.0, 3.94, 13.17], [2.49, 5.92, 13.27], [5.39, 1.97, 13.87], [3.96, 4.48, 14.19], [3.96, 7.36, 14.19], [1.1, 4.48, 14.85], [1.1, 7.36, 14.85], [2.53, 1.97, 15.17], [5.35, 5.92, 15.77], [2.86, 0.0, 15.88], [2.86, 3.94, 15.88], [0.36, 1.97, 15.98], [3.18, 5.92, 16.58], [4.61, 3.41, 16.9], [4.61, 0.53, 16.9], [1.76, 3.41, 17.56], [1.76, 0.53, 17.56], [0.33, 5.92, 17.88], [3.22, 1.97, 18.48], [0.0, 0.0, 18.58], [0.0, 3.94, 18.58], [2.49, 5.92, 18.69], [5.39, 1.97, 19.29], [3.96, 4.48, 19.61], [3.96, 7.36, 19.61], [1.1, 4.47, 20.26], [1.12, 7.35, 20.25], [2.52, 1.97, 20.59], [5.34, 5.93, 21.16], [2.86, 0.03, 21.27], [2.83, 3.92, 21.3], [0.35, 1.99, 21.41], [3.17, 5.91, 21.91], [4.59, 3.43, 22.3], [4.66, 0.47, 22.25], [1.65, 3.37, 22.96], [1.76, 0.47, 23.01], [0.31, 5.9, 23.33], [3.13, 1.97, 24.05], [5.63, 7.88, 23.96], [5.55, 3.97, 23.99], [2.53, 6.0, 23.97], [5.37, 1.97, 24.63], [3.63, 4.27, 24.81], [3.86, 7.5, 24.82], [2.36, 4.49, 36.35], [5.22, 4.49, 36.11], [4.27, 3.18, 33.88], [3.32, 5.81, 33.97], [2.36, 4.49, 31.6], [5.22, 4.49, 31.6], [4.35, 3.21, 29.19], [3.31, 5.79, 29.0], [2.85, 4.27, 26.64], [0.11, 4.69, 26.99], [4.27, 7.12, 36.35], [1.41, 7.12, 36.11], [0.46, 5.81, 33.88], [5.22, 0.55, 33.97], [4.27, 7.12, 31.6], [1.41, 7.12, 31.6], [0.44, 5.87, 29.37], [5.16, 0.58, 29.06], [4.25, 7.13, 26.72], [1.37, 7.16, 26.94], [0.46, 1.86, 36.35], [3.32, 1.86, 36.11], [2.36, 0.55, 33.88], [1.41, 3.18, 33.97], [0.46, 1.86, 31.6], [3.32, 1.86, 31.6], [2.31, 0.46, 29.41], [1.47, 3.2, 29.2], [0.26, 1.94, 26.55], [2.99, 1.67, 27.2]], "largest_force_eV_per_A": 0.012}, "run_times": ["structure search with the learned potential PET-MAD and D3 (100 atoms): 178 s on 16 vCPUs (AMD EPYC).", "r²SCAN+rVV10 potentials and edges of a bulk crystal in our DFT code (20 atoms): 13 s on 16 vCPUs (AMD EPYC).", "HSE06 band edges of a bulk crystal in our DFT code (20 atoms): 14 s on 60 vCPUs (AMD EPYC).", "r²SCAN+rVV10 relaxation of a slab in our DFT code, 3 runs (30 to 100 atoms): 25 to 369 s each on 16 vCPUs (AMD EPYC, Intel Xeon).", "r²SCAN+rVV10 single point of a slab in our DFT code, 3 runs (30 to 100 atoms): 16 to 166 s each on 16 vCPUs (AMD EPYC)."]}